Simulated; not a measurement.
{"material": "F-43m TiCoSb(110) on Pnma LaScO₃(001)", "family": "junctions of semiconductors and insulators", "design": {"substrate": "LaScO3", "film": "TiCoSb", "fit": 1}, "method": "One abrupt interface between two stoichiometric slabs in vacuum, at 0 K, with the film strained to the substrate. Indices are on the axes of each space group's standard setting. Each crystal was relaxed beforehand in r²SCAN+rVV10 in VASP. The learned potential PET-MAD ranked its faces and endings, and with D3 chose the arrangement, and but for magnetic metals and some other magnets set the film's thinning and inner displacements and each slab's far face, which DFT holds as they are. r²SCAN+rVV10 in our DFT code (PAW, 480 eV, dipole correction) relaxed up to 6 Å on each side of the interface, and the same atoms of each slab alone, for up to three pairs of endings. The values are those of the pair with the highest work of separation less the cost of its two cuts, which is the potential's less what the bare slabs gain in DFT. Band edges are those of the unstrained bulk crystals in HSE06, plus any spin–orbit shift from r²SCAN in VASP, lined up by the atoms' potentials in each slab's middle, and followed to the interface along any field there.", "check_against_measurements": {"summary": "The valence offsets were compared with published measurements on 103 pairs, whatever face was measured, and the conduction offsets on 40, many of them derived from measured gaps. They were 0.91 and 0.93 eV off (root mean square). Half of the valence offsets were within 0.38 eV, but 19 missed by over 1 eV, and the worst by 3.9 eV. Sorted afterwards, those with a face that is said to be made neutral by a partly filled plane, or with a warning of a field, did no better than predicting no change, and those with a gap of over 6 eV were about 1.2 eV off. The work and the dipole are unchecked. About a fifth of the library was added after this comparison: most of its magnets, ordered alloys and semimetals, every crystal of over 24 atoms, and those with Pr, Nd or a noble gas.", "properties": {"valence offset": {"bar": "missed, with a mean error in a change of 0.92 eV, against a bar of 0.35 and 1.76 for predicting no change", "least_change_taken_as_resolved": "0.95 eV"}, "conduction offset": {"bar": "missed, with a mean error in a change of 0.70 eV, against a bar of 0.35 and 1.42 for predicting no change", "least_change_taken_as_resolved": "0.95 eV"}}}, "known_limit": "Our DFT code often warns that a k-mesh, which is shifted off Γ, lacks the crystal's symmetry. For 107 bulk crystals with that warning, the HSE06 gaps were within 0.1 eV of VASP's. Its effect on the slabs is untested.", "warnings": ["Nothing tests how far the two crystals would react in time, or whether this interface could be grown. Other faces, endings or oxygen contents can give very different values."], "caution": "Some of these results are doubtful; see the notes after them.", "substrate": {"formula": "LaScO3", "space_group": "Pnma", "lattice_lengths_A": [5.786, 8.083, 5.672], "face": "(001)", "cells_in_the_ending": 1, "outer_planes_before_relaxing": "O₂, O at 0.6 Å, La₂Sc₂ at 1.2 Å, O at 1.7 Å", "on_the_relaxed_bare_face": "each element's outermost atom lies at a depth of 0.0 Å for O, 0.6 Å for La and 0.9 Å for Sc", "hse06_gap_eV": 5.84, "r2scan_rvv10_gap_without_spin_orbit_coupling_eV": 4.51, "spin_orbit_coupling_included": true, "bare_ionisation_energy_eV": 6.61, "bare_electron_affinity_eV": 0.78}, "film": {"formula": "TiCoSb", "space_group": "F-43m", "lattice_lengths_A": [5.84, 5.84, 5.84], "face": "(110)", "cells_in_the_ending": 1, "outer_planes_before_relaxing": "TiCoSb, TiCoSb at 2.1 Å", "on_the_relaxed_bare_face": "each element's outermost atom lies at a depth of 0.0 Å for Sb, 0.4 Å for Ti and 0.4 Å for Co", "note": "The lattice lengths are the unstrained crystal's, and the bare levels the strained film's.", "hse06_gap_eV": 1.4, "r2scan_rvv10_gap_without_spin_orbit_coupling_eV": 1.21, "spin_orbit_coupling_included": true, "bare_ionisation_energy_eV": 4.8, "bare_electron_affinity_eV": 3.4}, "fit": "2 cells of TiCoSb(110) on 1 of LaScO₃(001), with [001] along [100], in 46.8 Å² and 136 atoms; the film is strained by −0.9% and −2.1% in the plane and +1.2% along its normal", "values": {"valence_offset_eV": 3.19, "conduction_offset_eV": -1.25, "work_of_separation_J_per_m2": 2.32, "shortest_distance_across_A": 1.88, "interface_dipole_eV": 1.38, "alignment": "straddling (type I), with the lower conduction edge in TiCoSb and the higher valence edge in TiCoSb"}, "standard_errors": {}, "definitions": {"valence_offset_eV": "The film's valence edge less the substrate's.", "conduction_offset_eV": "The film's conduction edge less the substrate's.", "work_of_separation_J_per_m2": "The energy to part the interface into two relaxed slabs, with the film still strained.", "shortest_distance_across_A": "The shortest distance between an atom of the substrate and one of the film.", "interface_dipole_eV": "How far joining raises the film's levels against the substrate's, from where a common vacuum level puts them."}, "search": ["the learned potential PET-MAD, with D3's dispersion, relaxed 32 placings of 2 pairs of endings, and has a work of separation of 2.45 J/m² for this one", "LaScO₃ ends, before relaxing and in one cell of its face, in O₂, O at 0.6 Å, La₂Sc₂ at 1.2 Å, O at 1.7 Å", "TiCoSb ends, before relaxing and in one cell of its face, in TiCoSb, TiCoSb at 2.1 Å"], "other_endings": ["in the same DFT with LaScO₃ ending in O, O at 0.5 Å, O at 1.1 Å, La₂Sc₂ at 1.7 Å (the cut goes through a plane of O₂, and leaves it partly filled, with O), which ranks 0.61 J/m² behind: valence offset +3.79 eV, conduction offset −0.65 eV, dipole +2.01 eV and work of separation 1.80 J/m², with a bare ionisation energy of 6.58 eV for LaScO₃ and Co–O nearest across (its joined cell's furthest atom, of O, moved 2.83 Å; less sure, for a field in a slab, states deep in a bare slab's gap, a rearranged joined cell and a rearranged bare slab)"], "bonding": "shortest distance across 1.88 Å (Ti–O, the film's atom first); contacts within 1.17 times their covalent radii and 0.7 Å of both atoms' shortest: Ti–O 4.3 per nm² at 1.88 Å, Co–O 2.1 per nm² at 2.17 Å, Sb–Sc 4.3 per nm² at 3.06 Å, Sb–La 8.6 per nm² at 3.60 Å", "structure": {"cell_A": [[5.786, 0.0, 0.0], [0.0, 8.083, 0.0], [0.0, 0.0, 56.0]], "symbols": "O O O La Sc Sc La O O O O O O La Sc Sc La O O O O O O La Sc Sc La O O O O O O La Sc Sc La O O O O O O La Sc Sc La O O O O O O La Sc Sc La O O O O O O La Sc Sc La O O O Ti Co Sb Ti Co Sb Ti Co Sb Ti Co Sb Ti Co Sb Ti Co Sb Ti Co Sb Ti Co Sb Ti Co Sb Ti Co Sb Ti Co Sb Ti Co Sb Ti Co Sb Ti Co Sb Ti Co Sb Ti Co Sb Ti Co Sb Ti Co Sb Ti Co Sb Ti Co Sb Ti Co Sb Ti Co Sb", "substrate_atoms": 70, "positions_from_the_learned_potential_A": [[2.02, 3.92, 7.24], [2.03, 0.13, 7.24], [0.11, 6.06, 7.68], [3.05, 2.03, 8.05], [0.2, 8.04, 8.14], [0.2, 4.09, 8.14], [2.76, 6.07, 7.98], [5.53, 2.02, 8.28], [4.12, 4.44, 9.24], [4.12, 7.68, 9.25], [1.12, 4.36, 9.87], [1.13, 7.76, 9.87], [2.67, 2.02, 10.35], [5.51, 6.06, 10.82], [2.92, 8.08, 10.91], [2.92, 4.04, 10.91], [0.25, 2.02, 10.97], [3.1, 6.06, 11.47], [4.59, 3.58, 12.08], [4.59, 0.46, 12.08], [1.71, 3.61, 12.58], [1.71, 0.43, 12.58], [0.19, 6.06, 13.17], [3.15, 2.02, 13.68], [0.0, 0.0, 13.74], [0.0, 4.04, 13.74], [2.64, 6.06, 13.8], [5.6, 2.02, 14.3], [4.07, 4.47, 14.9], [4.07, 7.66, 14.9], [1.18, 4.47, 15.42], [1.18, 7.66, 15.42], [2.71, 2.02, 16.01], [5.53, 6.06, 16.51], [2.89, 0.0, 16.57], [2.89, 4.04, 16.57], [0.25, 2.02, 16.64], [3.08, 6.06, 17.14], [4.61, 3.61, 17.73], [4.61, 0.43, 17.73], [1.71, 3.61, 18.25], [1.71, 0.43, 18.25], [0.19, 6.06, 18.85], [3.15, 2.02, 19.35], [0.0, 0.0, 19.41], [0.0, 4.04, 19.41], [2.64, 6.06, 19.47], [5.6, 2.02, 19.98], [4.07, 4.47, 20.57], [4.07, 7.66, 20.57], [1.19, 4.44, 21.1], [1.19, 7.68, 21.1], [2.71, 2.02, 21.71], [5.52, 6.06, 22.15], [2.91, 0.01, 22.25], [2.91, 4.03, 22.25], [0.27, 2.02, 22.25], [3.08, 6.06, 22.8], [4.7, 3.69, 23.3], [4.7, 0.34, 23.3], [1.76, 3.62, 24.0], [1.76, 0.4, 24.0], [0.24, 6.06, 24.53], [3.03, 2.01, 25.25], [5.75, 0.02, 24.99], [5.75, 4.02, 24.98], [2.61, 6.06, 25.1], [5.45, 2.02, 25.54], [3.96, 4.32, 25.97], [3.96, 7.79, 25.97], [4.25, 8.08, 48.46], [5.67, 2.01, 48.41], [1.4, 8.07, 48.76], [1.27, 2.01, 46.57], [2.74, 8.07, 46.5], [4.18, 2.01, 46.45], [4.17, 8.07, 44.4], [5.6, 2.01, 44.39], [1.29, 8.07, 44.44], [1.27, 2.01, 42.34], [2.69, 8.07, 42.34], [4.17, 2.01, 42.34], [4.16, 8.07, 40.25], [5.59, 2.01, 40.25], [1.28, 8.07, 40.25], [1.27, 2.01, 38.16], [2.69, 8.07, 38.16], [4.17, 2.01, 38.16], [4.16, 8.07, 36.07], [5.59, 2.01, 36.07], [1.28, 8.07, 36.07], [1.27, 2.01, 33.98], [2.69, 8.07, 33.98], [4.17, 2.01, 33.98], [4.15, 0.0, 31.91], [5.59, 2.01, 31.9], [1.27, 8.08, 31.91], [1.26, 2.01, 29.82], [2.72, 0.01, 29.86], [4.18, 2.01, 29.8], [4.29, 8.02, 27.8], [5.47, 2.01, 27.58], [1.36, 0.02, 27.73], [4.25, 4.03, 48.46], [5.67, 6.05, 48.41], [1.4, 4.03, 48.76], [1.27, 6.05, 46.57], [2.74, 4.03, 46.5], [4.18, 6.05, 46.45], [4.17, 4.03, 44.4], [5.6, 6.05, 44.39], [1.29, 4.03, 44.44], [1.27, 6.05, 42.34], [2.69, 4.03, 42.34], [4.17, 6.05, 42.34], [4.16, 4.03, 40.25], [5.59, 6.05, 40.25], [1.28, 4.03, 40.25], [1.27, 6.05, 38.16], [2.69, 4.03, 38.16], [4.17, 6.05, 38.16], [4.16, 4.03, 36.07], [5.59, 6.05, 36.07], [1.28, 4.03, 36.07], [1.27, 6.05, 33.98], [2.69, 4.03, 33.98], [4.17, 6.05, 33.98], [4.16, 4.02, 31.91], [5.59, 6.05, 31.94], [1.27, 4.03, 31.91], [1.25, 6.05, 29.83], [2.72, 4.01, 29.86], [4.15, 6.05, 29.89], [4.29, 4.09, 27.8], [5.7, 6.05, 27.98], [1.36, 4.01, 27.73]], "relaxed_positions_A": [[2.02, 3.92, 7.24], [2.03, 0.13, 7.24], [0.11, 6.06, 7.68], [3.05, 2.03, 8.05], [0.2, 8.04, 8.14], [0.2, 4.09, 8.14], [2.76, 6.07, 7.98], [5.53, 2.02, 8.28], [4.12, 4.44, 9.24], [4.12, 7.68, 9.25], [1.12, 4.36, 9.87], [1.13, 7.76, 9.87], [2.67, 2.02, 10.35], [5.51, 6.06, 10.82], [2.92, 8.08, 10.91], [2.92, 4.04, 10.91], [0.25, 2.02, 10.97], [3.1, 6.06, 11.47], [4.59, 3.58, 12.08], [4.59, 0.46, 12.08], [1.71, 3.61, 12.58], [1.71, 0.43, 12.58], [0.19, 6.06, 13.17], [3.15, 2.02, 13.68], [0.0, 0.0, 13.74], [0.0, 4.04, 13.74], [2.64, 6.06, 13.8], [5.6, 2.02, 14.3], [4.07, 4.47, 14.9], [4.07, 7.66, 14.9], [1.18, 4.47, 15.42], [1.18, 7.66, 15.42], [2.71, 2.02, 16.01], [5.53, 6.06, 16.51], [2.89, 0.0, 16.57], [2.89, 4.04, 16.57], [0.25, 2.02, 16.64], [3.08, 6.06, 17.14], [4.61, 3.61, 17.73], [4.61, 0.43, 17.73], [1.71, 3.61, 18.25], [1.71, 0.43, 18.25], [0.19, 6.06, 18.85], [3.15, 2.02, 19.35], [0.0, 0.0, 19.41], [0.0, 4.04, 19.41], [2.64, 6.06, 19.47], [5.6, 2.02, 19.98], [4.07, 4.47, 20.57], [4.07, 7.66, 20.57], [1.2, 4.44, 21.09], [1.2, 7.68, 21.09], [2.74, 2.02, 21.7], [5.54, 6.06, 22.18], [2.92, 0.01, 22.26], [2.92, 4.03, 22.26], [0.28, 2.02, 22.28], [3.06, 6.06, 22.8], [4.73, 3.73, 23.28], [4.73, 0.31, 23.28], [1.77, 3.62, 23.99], [1.77, 0.42, 23.99], [0.25, 6.06, 24.57], [3.03, 2.02, 25.31], [5.76, 0.03, 25.0], [5.76, 4.01, 25.0], [2.63, 6.06, 25.1], [5.44, 2.02, 25.51], [4.0, 4.36, 26.01], [4.0, 7.76, 26.01], [4.14, 8.08, 48.55], [5.56, 2.02, 48.5], [1.29, 8.08, 48.86], [1.16, 2.02, 46.66], [2.63, 8.08, 46.59], [4.07, 2.02, 46.54], [4.06, 8.08, 44.49], [5.49, 2.02, 44.48], [1.18, 8.08, 44.53], [1.16, 2.02, 42.43], [2.58, 8.08, 42.43], [4.06, 2.02, 42.43], [4.05, 8.08, 40.34], [5.47, 2.02, 40.34], [1.17, 8.08, 40.34], [1.16, 2.02, 38.25], [2.58, 8.08, 38.25], [4.06, 2.02, 38.25], [4.05, 8.08, 36.16], [5.47, 2.02, 36.16], [1.17, 8.08, 36.16], [1.16, 2.02, 34.07], [2.58, 8.08, 34.07], [4.06, 2.02, 34.07], [4.04, 0.01, 31.98], [5.47, 2.02, 31.96], [1.16, 8.08, 31.99], [1.14, 2.02, 29.87], [2.6, 0.02, 29.93], [4.06, 2.02, 29.86], [4.2, 8.04, 27.85], [5.42, 2.02, 27.68], [1.3, 0.02, 27.75], [4.14, 4.04, 48.55], [5.56, 6.06, 48.5], [1.29, 4.04, 48.86], [1.16, 6.06, 46.66], [2.63, 4.04, 46.59], [4.07, 6.06, 46.54], [4.06, 4.04, 44.49], [5.49, 6.06, 44.48], [1.18, 4.04, 44.53], [1.16, 6.06, 42.43], [2.58, 4.04, 42.43], [4.06, 6.06, 42.43], [4.05, 4.04, 40.34], [5.47, 6.06, 40.34], [1.17, 4.04, 40.34], [1.16, 6.06, 38.25], [2.58, 4.04, 38.25], [4.06, 6.06, 38.25], [4.05, 4.04, 36.16], [5.47, 6.06, 36.16], [1.17, 4.04, 36.16], [1.16, 6.06, 34.07], [2.58, 4.04, 34.07], [4.06, 6.06, 34.07], [4.04, 4.02, 31.98], [5.47, 6.06, 32.0], [1.16, 4.04, 31.99], [1.12, 6.06, 29.89], [2.6, 4.02, 29.93], [4.02, 6.06, 29.96], [4.2, 4.08, 27.86], [5.6, 6.06, 28.04], [1.3, 4.01, 27.75]], "largest_force_eV_per_A": 0.031}, "notes_on_the_results": {"warnings": ["Alone, the slab of TiCoSb has states deep in its gap, as a face that isn't fully reconstructed does. Its bare levels, the dipole and the work may therefore be far from a real surface's, and so may the line-up where the crystals hardly bond."]}, "run_times": ["structure search with the learned potential PET-MAD and D3 (136 atoms): 302 s on 16 vCPUs (AMD EPYC).", "r²SCAN+rVV10 potentials and edges of a bulk crystal in our DFT code, 2 runs (3 to 20 atoms): 10 to 11 s each on 16 vCPUs (AMD EPYC, Intel Xeon).", "HSE06 band edges of a bulk crystal in our DFT code (20 atoms): 10 s on 60 vCPUs (AMD EPYC).", "HSE06 band edges of a bulk crystal in our DFT code (3 atoms): 9 s on 16 vCPUs (AMD EPYC).", "r²SCAN+rVV10 relaxation of a slab in our DFT code, 5 runs (66 to 136 atoms): 76 to 805 s each on 16 vCPUs (Intel Xeon).", "r²SCAN+rVV10 single point of a slab in our DFT code, 5 runs (66 to 136 atoms): 72 to 239 s each on 16 vCPUs (AMD EPYC, Intel Xeon)."]}